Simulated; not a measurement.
{"material": "Ia-3 Y₂O₃(110) on F-43m SiC(110)", "family": "junctions of semiconductors and insulators", "design": {"substrate": "SiC", "film": "Y2O3", "fit": 1}, "method": "One abrupt interface between two stoichiometric slabs in vacuum, at 0 K, with the film strained to the substrate. Indices are on the axes of each space group's standard setting. Each crystal was relaxed beforehand in r²SCAN+rVV10 in VASP. The learned potential PET-MAD ranked its faces and endings, and with D3 chose the arrangement, and but for magnetic metals and some other magnets set the film's thinning and inner displacements and each slab's far face, which DFT holds as they are. r²SCAN+rVV10 in our DFT code (PAW, 480 eV, dipole correction) relaxed up to 6 Å on each side of the interface, and the same atoms of each slab alone, for up to three pairs of endings. The values are those of the pair with the highest work of separation less the cost of its two cuts, which is the potential's less what the bare slabs gain in DFT. Band edges are those of the unstrained bulk crystals in HSE06, plus any spin–orbit shift from r²SCAN in VASP, lined up by the atoms' potentials in each slab's middle, and followed to the interface along any field there.", "check_against_measurements": {"summary": "The valence offsets were compared with published measurements on 103 pairs, whatever face was measured, and the conduction offsets on 40, many of them derived from measured gaps. They were 0.91 and 0.93 eV off (root mean square). Half of the valence offsets were within 0.38 eV, but 19 missed by over 1 eV, and the worst by 3.9 eV. Sorted afterwards, those with a face that is said to be made neutral by a partly filled plane, or with a warning of a field, did no better than predicting no change, and those with a gap of over 6 eV were about 1.2 eV off. The work and the dipole are unchecked. About a fifth of the library was added after this comparison: most of its magnets, ordered alloys and semimetals, every crystal of over 24 atoms, and those with Pr, Nd or a noble gas.", "properties": {"valence offset": {"bar": "missed, with a mean error in a change of 0.92 eV, against a bar of 0.35 and 1.76 for predicting no change", "least_change_taken_as_resolved": "0.95 eV"}, "conduction offset": {"bar": "missed, with a mean error in a change of 0.70 eV, against a bar of 0.35 and 1.42 for predicting no change", "least_change_taken_as_resolved": "0.95 eV"}}}, "known_limit": "Our DFT code often warns that a k-mesh, which is shifted off Γ, lacks the crystal's symmetry. For 107 bulk crystals with that warning, the HSE06 gaps were within 0.1 eV of VASP's. Its effect on the slabs is untested.", "warnings": ["Only those faces of Y₂O₃ that have small cells were tried, so it may have one of lower energy.", "Nothing tests how far the two crystals would react in time, or whether this interface could be grown. Other faces, endings or oxygen contents can give very different values."], "caution": "Some of these results are doubtful; see the notes after them.", "substrate": {"formula": "SiC", "space_group": "F-43m", "lattice_lengths_A": [4.35, 4.35, 4.35], "face": "(110)", "cells_in_the_ending": 1, "outer_planes_before_relaxing": "SiC, SiC at 1.5 Å", "on_the_relaxed_bare_face": "each element's outermost atom lies at a depth of 0.0 Å for C and 0.2 Å for Si", "hse06_gap_eV": 2.22, "r2scan_rvv10_gap_without_spin_orbit_coupling_eV": 1.68, "spin_orbit_coupling_included": false, "bare_ionisation_energy_eV": 6.72, "bare_electron_affinity_eV": 4.49}, "film": {"formula": "Y2O3", "space_group": "Ia-3", "lattice_lengths_A": [10.585, 10.585, 10.585], "face": "(110)", "cells_in_the_ending": 1, "outer_planes_before_relaxing": "Y₃O₃, YO₃ at 0.4 Å, YO₃ at 1.9 Å, Y₃O₂ at 2.2 Å", "on_the_relaxed_bare_face": "each element's outermost atom lies at a depth of 0.0 Å for O and 0.1 Å for Y", "note": "The lattice lengths are the unstrained crystal's, and the bare levels the strained film's.", "hse06_gap_eV": 5.68, "r2scan_rvv10_gap_without_spin_orbit_coupling_eV": 4.61, "spin_orbit_coupling_included": true, "bare_ionisation_energy_eV": 5.94, "bare_electron_affinity_eV": 0.26}, "fit": "1 cell of Y₂O₃(110) on 6 of SiC(110), with [1-1-1] along [1-1-4], in 80.3 Å² and 244 atoms; the film is strained by +0.7% and +0.7% in the plane and −0.5% along its normal", "values": {"valence_offset_eV": -2.16, "conduction_offset_eV": 1.3, "work_of_separation_J_per_m2": 1.99, "shortest_distance_across_A": 1.69, "interface_dipole_eV": -2.94, "alignment": "straddling (type I), with the lower conduction edge in SiC and the higher valence edge in SiC"}, "standard_errors": {}, "definitions": {"valence_offset_eV": "The film's valence edge less the substrate's.", "conduction_offset_eV": "The film's conduction edge less the substrate's.", "work_of_separation_J_per_m2": "The energy to part the interface into two relaxed slabs, with the film still strained.", "shortest_distance_across_A": "The shortest distance between an atom of the substrate and one of the film.", "interface_dipole_eV": "How far joining raises the film's levels against the substrate's, from where a common vacuum level puts them."}, "search": ["the learned potential PET-MAD, with D3's dispersion, relaxed 64 placings of 2 pairs of endings, and has a work of separation of 2.06 J/m² for this one", "SiC ends, before relaxing and in one cell of its face, in SiC, SiC at 1.5 Å", "Y₂O₃ ends, before relaxing and in one cell of its face, in Y₃O₃, YO₃ at 0.4 Å, YO₃ at 1.9 Å, Y₃O₂ at 2.2 Å"], "other_endings": ["in the same DFT with Y₂O₃ ending in YO₃, Y₃O₂ at 0.4 Å, O at 0.6 Å, Y₃O₃ at 2.1 Å, which ranks 0.09 J/m² behind: valence offset −1.98 eV, conduction offset +1.48 eV, dipole −2.59 eV and work of separation 1.90 J/m², with a bare ionisation energy of 6.11 eV for Y₂O₃ and O–Si nearest across (its joined cell's furthest atom, of O, moved 1.88 Å; less sure, for states deep in a bare slab's gap and a rearranged joined cell)"], "bonding": "shortest distance across 1.69 Å (O–Si, the film's atom first); contacts within 1.17 times their covalent radii and 0.7 Å of both atoms' shortest: O–Si 5.0 per nm² at 1.69–1.77 Å, Y–C 7.5 per nm² at 2.32–3.07 Å, Y–Si 2.5 per nm² at 2.79–2.84 Å", "structure": {"cell_A": [[3.076, 8.701, 0.0], [-9.228, 0.0, 0.0], [0.0, 0.0, 50.4]], "symbols": "Si C Si C Si C Si C Si C Si C Si C Si C Si C Si C Si C Si C Si C Si C Si C Si C Si C Si C Si C Si C Si C Si C Si C Si C Si C Si C Si C Si C Si C Si C Si C Si C Si C Si C Si C Si C Si C Si C Si C Si C Si C Si C Si C Si C Si C Si C Si C Si C Si C Si C Si C Si C Si C Si C Si C Si C Si C Si C Si C Si C Si C Si C Si C Si C Si C Si C Si C Si C Si C Si C Si C Si C O Y O O Y Y O O Y O Y O O O Y Y O O O Y O Y O O Y Y O O Y O Y O O O Y Y O O O Y O Y O O Y Y O O Y O Y O O O Y Y O O O Y O Y O O Y Y O O Y O Y O O O Y Y O O O Y O Y O O Y Y O O Y O Y O O O Y Y O O O Y", "substrate_atoms": 144, "positions_from_the_learned_potential_A": [[-4.62, 1.95, 7.55], [-6.15, 1.13, 7.31], [-6.15, 0.0, 8.78], [-4.62, 3.29, 8.82], [-4.62, 2.17, 10.39], [-6.15, 1.08, 10.36], [-6.15, 0.0, 11.9], [-4.62, 3.27, 11.91], [-4.61, 2.18, 13.44], [-6.15, 1.09, 13.44], [-6.15, 0.0, 14.98], [-4.61, 3.26, 14.98], [-4.61, 2.18, 16.52], [-6.15, 1.09, 16.52], [-6.15, 0.0, 18.05], [-4.61, 3.26, 18.05], [-4.6, 2.17, 19.59], [-6.16, 1.11, 19.55], [-6.15, 0.01, 21.04], [-4.6, 3.24, 21.13], [-4.56, 2.16, 22.72], [-6.17, 1.17, 22.57], [-3.12, 8.5, 23.72], [-4.59, 3.28, 24.21], [-4.62, 6.3, 7.55], [-6.15, 5.48, 7.31], [-6.15, 4.35, 8.78], [-4.62, 7.64, 8.82], [-4.62, 6.52, 10.39], [-6.15, 5.43, 10.36], [-6.15, 4.35, 11.9], [-4.62, 7.62, 11.91], [-4.61, 6.53, 13.44], [-6.15, 5.44, 13.44], [-6.15, 4.35, 14.98], [-4.61, 7.61, 14.98], [-4.61, 6.53, 16.52], [-6.15, 5.44, 16.52], [-6.15, 4.35, 18.05], [-4.61, 7.61, 18.05], [-4.61, 6.53, 19.6], [-6.15, 5.45, 19.59], [-6.14, 4.33, 21.09], [-4.61, 7.62, 21.15], [-4.61, 6.52, 22.69], [-6.14, 5.44, 22.67], [-6.17, 3.94, 23.76], [-4.58, 7.65, 24.28], [-1.54, 1.95, 7.55], [-3.08, 1.13, 7.31], [-3.08, 0.0, 8.78], [-1.54, 3.29, 8.82], [-1.54, 2.17, 10.39], [-3.08, 1.08, 10.36], [-3.08, 0.0, 11.9], [-1.54, 3.27, 11.91], [-1.54, 2.18, 13.44], [-3.08, 1.09, 13.44], [-3.08, 0.0, 14.98], [-1.54, 3.26, 14.98], [-1.54, 2.18, 16.52], [-3.08, 1.09, 16.52], [-3.08, 0.0, 18.05], [-1.54, 3.26, 18.05], [-1.54, 2.18, 19.61], [-3.07, 1.08, 19.62], [0.01, 8.7, 21.18], [-1.54, 3.25, 21.16], [-1.54, 2.21, 22.78], [-3.05, 1.04, 22.8], [-0.01, 8.38, 24.26], [-1.54, 3.34, 24.26], [-1.54, 6.3, 7.55], [-3.08, 5.48, 7.31], [-3.08, 4.35, 8.78], [-1.54, 7.64, 8.82], [-1.54, 6.52, 10.39], [-3.08, 5.43, 10.36], [-3.08, 4.35, 11.9], [-1.54, 7.62, 11.91], [-1.54, 6.53, 13.44], [-3.08, 5.44, 13.44], [-3.08, 4.35, 14.98], [-1.54, 7.61, 14.98], [-1.54, 6.53, 16.52], [-3.08, 5.44, 16.52], [-3.08, 4.35, 18.05], [-1.54, 7.61, 18.05], [-1.54, 6.52, 19.57], [-3.08, 5.43, 19.6], [-3.08, 4.33, 21.15], [-1.54, 7.62, 21.07], [-1.57, 6.48, 22.57], [-3.1, 5.42, 22.69], [-3.07, 4.33, 24.28], [-1.62, 7.6, 23.98], [-7.69, 1.95, 7.55], [-0.0, 1.13, 7.31], [-0.0, 0.0, 8.78], [-7.69, 3.29, 8.82], [-7.69, 2.17, 10.39], [-0.0, 1.08, 10.36], [-0.0, 0.0, 11.9], [-7.69, 3.27, 11.91], [-7.69, 2.18, 13.44], [0.0, 1.09, 13.44], [-9.23, 0.0, 14.98], [-7.69, 3.26, 14.98], [-7.69, 2.18, 16.52], [0.0, 1.09, 16.52], [-9.23, 0.0, 18.05], [-7.69, 3.26, 18.05], [-7.7, 2.18, 19.57], [-0.0, 1.08, 19.6], [-0.02, 0.01, 21.16], [-7.7, 3.27, 21.08], [-7.77, 2.17, 22.61], [-0.02, 1.08, 22.72], [-6.14, 8.7, 24.3], [-7.77, 3.29, 24.04], [1.53, 6.3, 7.55], [-0.0, 5.48, 7.31], [-0.0, 4.35, 8.78], [1.54, 7.64, 8.82], [1.54, 6.52, 10.39], [-0.0, 5.43, 10.36], [-0.0, 4.35, 11.9], [1.54, 7.62, 11.91], [1.54, 6.53, 13.44], [0.0, 5.44, 13.44], [0.0, 4.35, 14.98], [1.54, 7.61, 14.98], [1.54, 6.53, 16.52], [0.0, 5.44, 16.52], [0.0, 4.35, 18.05], [1.54, 7.61, 18.05], [1.53, 6.54, 19.6], [-0.0, 5.44, 19.58], [-0.0, 4.36, 21.13], [1.54, 7.61, 21.15], [1.56, 6.55, 22.73], [0.0, 5.49, 22.64], [-0.03, 4.44, 24.18], [1.64, 7.57, 24.27], [-1.62, 0.28, 43.09], [-5.86, 2.18, 42.9], [-8.02, 2.43, 43.03], [-1.25, 6.32, 42.86], [-8.7, 0.24, 42.72], [-2.52, 4.59, 42.7], [-3.68, 2.7, 42.82], [-6.12, 6.78, 42.52], [0.83, 6.97, 42.55], [-6.36, 0.19, 42.49], [-2.36, 1.47, 41.39], [-3.55, 5.65, 41.17], [-6.12, 3.3, 41.1], [-1.48, 3.62, 41.11], [0.76, 3.23, 41.0], [-2.26, 7.54, 41.09], [1.14, 5.43, 40.87], [-0.12, 1.07, 40.81], [-0.08, 8.11, 40.86], [-5.79, 5.55, 40.76], [-6.22, 0.21, 39.45], [-2.71, 4.42, 39.33], [-3.3, 2.16, 39.38], [-6.38, 7.07, 39.19], [0.58, 6.74, 39.12], [-5.57, 2.38, 39.1], [-1.68, 6.41, 39.06], [-7.83, 2.61, 38.88], [-8.43, 0.36, 38.89], [-4.88, 4.56, 38.8], [-2.28, 7.96, 37.5], [1.26, 5.37, 37.43], [-1.81, 3.74, 37.42], [0.05, 8.05, 37.34], [-2.68, 1.57, 37.27], [-5.76, 5.93, 37.26], [-0.47, 1.15, 37.19], [-5.02, 1.47, 37.11], [-4.5, 7.82, 37.1], [0.39, 3.33, 37.02], [-4.75, 4.65, 35.72], [0.39, 6.59, 35.64], [-1.94, 6.76, 35.64], [-7.57, 2.24, 35.49], [-2.48, 4.56, 35.4], [-8.64, 0.21, 35.4], [-6.62, 6.88, 35.32], [-3.03, 2.35, 35.17], [-5.36, 2.53, 35.16], [-0.22, 4.47, 35.08], [-5.36, 5.79, 33.78], [-0.47, 1.31, 33.7], [0.05, 7.65, 33.7], [-4.49, 7.97, 33.62], [-2.28, 7.55, 33.54], [0.8, 3.19, 33.54], [-5.02, 1.07, 33.46], [-3.16, 5.38, 33.38], [-6.23, 3.75, 33.38], [-2.68, 1.16, 33.3], [-0.07, 4.57, 31.99], [-8.84, 0.07, 31.92], [-6.38, 6.51, 31.92], [-3.29, 2.71, 31.76], [-5.56, 2.38, 31.68], [0.59, 6.74, 31.68], [-7.83, 2.06, 31.6], [-1.67, 6.96, 31.44], [-2.28, 4.7, 31.44], [-1.82, 0.2, 31.36], [0.8, 3.61, 30.06], [-4.86, 1.03, 29.95], [-4.89, 8.07, 29.94], [-6.07, 3.73, 29.97], [-5.78, 5.91, 29.79], [-2.65, 1.56, 29.81], [-3.53, 5.54, 29.69], [1.14, 5.88, 29.5], [-1.43, 3.45, 29.8], [-2.68, 7.71, 29.61], [-1.67, 0.29, 28.14], [-5.66, 2.31, 28.23], [-7.92, 2.23, 28.39], [-1.38, 6.62, 27.99], [-8.62, 0.22, 27.97], [-2.35, 4.52, 28.05], [-3.52, 2.63, 27.87], [-6.07, 6.77, 27.59], [0.81, 6.94, 27.49], [-6.36, 0.09, 27.54], [-2.16, 1.79, 26.3], [-3.25, 5.26, 25.77], [-6.27, 3.99, 26.87], [-0.93, 3.25, 27.2], [0.99, 3.14, 26.36], [-2.32, 7.4, 26.2], [0.27, 5.22, 25.64], [0.03, 0.91, 25.73], [-0.33, 8.65, 25.93], [-5.53, 5.71, 25.85]], "relaxed_positions_A": [[-4.62, 1.95, 7.55], [-6.15, 1.13, 7.31], [-6.15, 0.0, 8.78], [-4.62, 3.29, 8.82], [-4.62, 2.17, 10.39], [-6.15, 1.08, 10.36], [-6.15, 0.0, 11.9], [-4.62, 3.27, 11.91], [-4.61, 2.18, 13.44], [-6.15, 1.09, 13.44], [-6.15, 0.0, 14.98], [-4.61, 3.26, 14.98], [-4.61, 2.18, 16.52], [-6.15, 1.09, 16.52], [-6.15, 0.0, 18.05], [-4.61, 3.26, 18.05], [-4.6, 2.17, 19.6], [-6.16, 1.1, 19.56], [-6.15, 0.0, 21.05], [-4.6, 3.23, 21.14], [-4.56, 2.15, 22.74], [-6.17, 1.16, 22.59], [-3.12, 8.52, 23.75], [-4.6, 3.27, 24.24], [-4.62, 6.3, 7.55], [-6.15, 5.48, 7.31], [-6.15, 4.35, 8.78], [-4.62, 7.64, 8.82], [-4.62, 6.52, 10.39], [-6.15, 5.43, 10.36], [-6.15, 4.35, 11.9], [-4.62, 7.62, 11.91], [-4.61, 6.53, 13.44], [-6.15, 5.44, 13.44], [-6.15, 4.35, 14.98], [-4.61, 7.61, 14.98], [-4.61, 6.53, 16.52], [-6.15, 5.44, 16.52], [-6.15, 4.35, 18.05], [-4.61, 7.61, 18.05], [-4.61, 6.53, 19.6], [-6.15, 5.45, 19.6], [-6.14, 4.32, 21.09], [-4.62, 7.62, 21.15], [-4.59, 6.52, 22.7], [-6.14, 5.45, 22.7], [-6.17, 3.96, 23.78], [-4.58, 7.64, 24.29], [-1.54, 1.95, 7.55], [-3.08, 1.13, 7.31], [-3.08, 0.0, 8.78], [-1.54, 3.29, 8.82], [-1.54, 2.17, 10.39], [-3.08, 1.08, 10.36], [-3.08, 0.0, 11.9], [-1.54, 3.27, 11.91], [-1.54, 2.18, 13.44], [-3.08, 1.09, 13.44], [-3.08, 0.0, 14.98], [-1.54, 3.26, 14.98], [-1.54, 2.18, 16.52], [-3.08, 1.09, 16.52], [-3.08, 0.0, 18.05], [-1.54, 3.26, 18.05], [-1.54, 2.18, 19.62], [-3.07, 1.08, 19.62], [0.01, 8.7, 21.18], [-1.54, 3.25, 21.16], [-1.54, 2.21, 22.79], [-3.05, 1.05, 22.82], [-0.01, 8.39, 24.27], [-1.54, 3.33, 24.28], [-1.54, 6.3, 7.55], [-3.08, 5.48, 7.31], [-3.08, 4.35, 8.78], [-1.54, 7.64, 8.82], [-1.54, 6.52, 10.39], [-3.08, 5.43, 10.36], [-3.08, 4.35, 11.9], [-1.54, 7.62, 11.91], [-1.54, 6.53, 13.44], [-3.08, 5.44, 13.44], [-3.08, 4.35, 14.98], [-1.54, 7.61, 14.98], [-1.54, 6.53, 16.52], [-3.08, 5.44, 16.52], [-3.08, 4.35, 18.05], [-1.54, 7.61, 18.05], [-1.54, 6.52, 19.57], [-3.08, 5.43, 19.61], [-3.08, 4.33, 21.16], [-1.54, 7.62, 21.08], [-1.57, 6.49, 22.59], [-3.09, 5.42, 22.7], [-3.07, 4.32, 24.28], [-1.63, 7.61, 24.0], [-7.69, 1.95, 7.55], [-0.0, 1.13, 7.31], [-0.0, 0.0, 8.78], [-7.69, 3.29, 8.82], [-7.69, 2.17, 10.39], [-0.0, 1.08, 10.36], [-0.0, 0.0, 11.9], [-7.69, 3.27, 11.91], [-7.69, 2.18, 13.44], [0.0, 1.09, 13.44], [-9.23, 0.0, 14.98], [-7.69, 3.26, 14.98], [-7.69, 2.18, 16.52], [0.0, 1.09, 16.52], [-9.23, 0.0, 18.05], [-7.69, 3.26, 18.05], [-7.7, 2.18, 19.58], [-0.0, 1.08, 19.61], [-0.02, 0.01, 21.17], [-7.7, 3.27, 21.1], [-7.77, 2.17, 22.64], [-0.02, 1.08, 22.73], [-6.14, 8.7, 24.31], [-7.77, 3.3, 24.06], [1.53, 6.3, 7.55], [-0.0, 5.48, 7.31], [-0.0, 4.35, 8.78], [1.54, 7.64, 8.82], [1.54, 6.52, 10.39], [-0.0, 5.43, 10.36], [-0.0, 4.35, 11.9], [1.54, 7.62, 11.91], [1.54, 6.53, 13.44], [0.0, 5.44, 13.44], [0.0, 4.35, 14.98], [1.54, 7.61, 14.98], [1.54, 6.53, 16.52], [0.0, 5.44, 16.52], [0.0, 4.35, 18.05], [1.54, 7.61, 18.05], [1.53, 6.54, 19.61], [-0.0, 5.44, 19.59], [-0.01, 4.36, 21.14], [1.54, 7.61, 21.16], [1.56, 6.55, 22.74], [-0.0, 5.5, 22.66], [-0.04, 4.45, 24.19], [1.64, 7.56, 24.29], [-1.61, 0.26, 43.09], [-5.85, 2.16, 42.89], [-8.01, 2.41, 43.02], [-1.24, 6.3, 42.86], [-8.69, 0.22, 42.72], [-2.51, 4.57, 42.69], [-3.67, 2.68, 42.81], [-6.11, 6.76, 42.51], [0.84, 6.95, 42.55], [-6.35, 0.16, 42.48], [-2.35, 1.45, 41.38], [-3.54, 5.62, 41.16], [-6.11, 3.27, 41.09], [-1.47, 3.6, 41.11], [0.77, 3.21, 41.0], [-2.25, 7.51, 41.08], [1.15, 5.41, 40.86], [-0.11, 1.05, 40.81], [-0.07, 8.09, 40.86], [-5.78, 5.53, 40.76], [-6.21, 0.18, 39.45], [-2.7, 4.4, 39.33], [-3.29, 2.14, 39.37], [-6.36, 7.05, 39.19], [0.59, 6.72, 39.11], [-5.56, 2.36, 39.1], [-1.67, 6.39, 39.05], [-7.82, 2.59, 38.88], [-8.42, 0.33, 38.88], [-4.87, 4.54, 38.79], [-2.27, 7.94, 37.5], [1.27, 5.35, 37.42], [-1.8, 3.72, 37.42], [0.06, 8.03, 37.34], [-2.67, 1.55, 37.26], [-5.75, 5.91, 37.26], [-0.46, 1.13, 37.18], [-5.01, 1.45, 37.1], [-4.49, 7.79, 37.1], [0.4, 3.31, 37.02], [-4.74, 4.63, 35.71], [0.4, 6.57, 35.64], [-1.93, 6.74, 35.63], [-7.56, 2.22, 35.48], [-2.47, 4.54, 35.4], [-8.63, 0.19, 35.4], [-6.61, 6.86, 35.31], [-3.02, 2.33, 35.16], [-5.35, 2.51, 35.16], [-0.21, 4.45, 35.08], [-5.35, 5.77, 33.77], [-0.46, 1.29, 33.7], [0.06, 7.63, 33.69], [-4.48, 7.95, 33.61], [-2.27, 7.52, 33.53], [0.81, 3.17, 33.54], [-5.01, 1.05, 33.46], [-3.15, 5.35, 33.38], [-6.22, 3.73, 33.37], [-2.67, 1.14, 33.3], [-0.06, 4.55, 31.99], [-8.83, 0.05, 31.91], [-6.37, 6.49, 31.91], [-3.28, 2.69, 31.75], [-5.55, 2.36, 31.67], [0.6, 6.71, 31.67], [-7.82, 2.04, 31.59], [-1.66, 6.94, 31.43], [-2.27, 4.68, 31.43], [-1.81, 0.18, 31.36], [0.81, 3.6, 30.05], [-4.85, 1.01, 29.95], [-4.88, 8.05, 29.95], [-6.06, 3.71, 29.98], [-5.77, 5.89, 29.77], [-2.64, 1.55, 29.8], [-3.52, 5.52, 29.7], [1.15, 5.85, 29.51], [-1.42, 3.43, 29.81], [-2.67, 7.69, 29.59], [-1.66, 0.26, 28.16], [-5.66, 2.29, 28.22], [-7.9, 2.2, 28.4], [-1.36, 6.6, 28.02], [-8.61, 0.2, 27.97], [-2.34, 4.5, 28.05], [-3.51, 2.61, 27.89], [-6.05, 6.75, 27.6], [0.83, 6.91, 27.47], [-6.35, 0.06, 27.55], [-2.15, 1.77, 26.31], [-3.24, 5.23, 25.79], [-6.3, 4.01, 26.91], [-0.92, 3.19, 27.25], [0.98, 3.12, 26.37], [-2.3, 7.36, 26.21], [0.24, 5.22, 25.67], [0.04, 0.89, 25.75], [-0.32, 8.64, 25.94], [-5.52, 5.71, 25.86]], "largest_force_eV_per_A": 0.067}, "notes_on_the_results": {"warnings": ["Alone, the slab of SiC has states deep in its gap, as a face that isn't fully reconstructed does. Its bare levels, the dipole and the work may therefore be far from a real surface's, and so may the line-up where the crystals hardly bond.", "The joined cell has rearranged, moving an atom of O in Y₂O₃ by 1.3 Å, and another search could end elsewhere."]}, "run_times": ["structure search with the learned potential PET-MAD and D3 (244 atoms): 1,033 s on 16 vCPUs (AMD EPYC).", "r²SCAN+rVV10 potentials and edges of a bulk crystal in our DFT code, 2 runs (2 to 40 atoms): 6 to 9 s each on 16 vCPUs (AMD EPYC, Intel Xeon).", "HSE06 band edges of a bulk crystal in our DFT code (2 atoms): 8 s on 16 vCPUs (Intel Xeon).", "HSE06 band edges of a bulk crystal in our DFT code (40 atoms): 12 s on 60 vCPUs (AMD EPYC).", "r²SCAN+rVV10 relaxation of a slab in our DFT code, 5 runs (100 to 244 atoms): 65 to 498 s each on 16 vCPUs (AMD EPYC, Intel Xeon).", "r²SCAN+rVV10 single point of a slab in our DFT code, 2 runs (244 atoms): 250 to 345 s each on 60 vCPUs (Intel Xeon).", "r²SCAN+rVV10 single point of a slab in our DFT code, 3 runs (100 to 144 atoms): 77 to 100 s each on 16 vCPUs (AMD EPYC, Intel Xeon)."]}